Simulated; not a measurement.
{"formula": "PbSn2Po3", "space_group": "Immm", "property": "Bader charges", "method": {"name": "r²SCAN+rVV10, with Bader's analysis of the density", "program": "our DFT code", "known_error": "In our tests on over 100 crystals, our DFT code's and VASP's mean charges of an element differed by 0.01 e in the median, and by about 0.3 e at most, in perchlorates, where our DFT code's match a calculation with all the electrons."}, "notes": ["A Bader charge is not an oxidation state: in a salt it's usually smaller, and in an alloy it also counts how the atoms share the space.", "Our own script averages the atoms' charges, and gives any maximum of the density on a bond between two like atoms of a non-metal or metalloid to those atoms.", "Electrons between the atoms, as in an electride, count as an atom's unless the density has a maximum there.", "The values leave out spin–orbit coupling.", "The remaining notes are on the crystal's structure and ground state.", "Nearly all the compounds of Po from which the hull is built are copies of like elements' compounds, so a missing competing phase is likelier than usual."], "caution": "The crystal's structure or ground state is in some doubt; see the notes after the results.", "structure": {"cell": {"a": 4.608, "b": 6.53, "c": 13.835}, "sites": [["Pb", "2a", 0, 0, 0], ["Sn", "4i", 0, 0, 0.3349], ["Po", "2d", 0.5, 0, 0.5], ["Po", "4j", 0.5, 0, 0.1712]], "relaxed_in": "r²SCAN+rVV10", "starting_structure": "a guess, made by putting other elements into another crystal's structure, with its cell estimated from like compounds, by learned potentials and a fit to DFT's volumes"}, "values": {"mean_charges_e": {"Pb": 0.58, "Sn": 0.53, "Po": -0.55}, "mean_basin_volumes_Å3": {"Pb": 29.3, "Sn": 28.1, "Po": 40.9}}, "ground_state": {"method": "r²SCAN+rVV10", "program": "our DFT code", "energy_above_hull_meV_per_atom": 8, "magnetic_order": "none"}, "notes_on_the_results": {"notes": ["The remaining notes are on the crystal's structure and ground state.", "The ground state's bands, in r²SCAN+rVV10, touch or overlap only slightly, and that functional can close a real gap."]}, "run_times": {"this_property": ["Our DFT code, r²SCAN+rVV10 single point with Bader charges (6 atoms, 200 k-points): 31 s on 4 vCPUs (Intel Xeon)."]}}